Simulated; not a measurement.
{"material": "P2₁/m HfTe₃(001) on C2/m Ga₂O₃(100)", "family": "metals on semiconductors and insulators", "design": {"substrate": "Ga2O3", "film": "HfTe3", "fit": 1}, "method": "One abrupt interface between two stoichiometric slabs in vacuum, at 0 K, with the film strained to the substrate. Each crystal was relaxed beforehand in r²SCAN+rVV10 in VASP. The learned potential PET-MAD ranked its faces and endings, and with D3 chose the arrangement, and but for a ferromagnet set the film's thinning and inner displacements and each slab's far face, which DFT holds as they are. r²SCAN+rVV10 in our DFT code (PAW, 480 eV, dipole correction) relaxed up to 6 Å on each side of the interface, and the same atoms of each slab alone, for up to three pairs of endings. The values are those of the pair with the highest work of separation less what its two cuts cost in the potential. Band edges are those of the unstrained bulk crystals in HSE06, plus any spin–orbit shift from r²SCAN in VASP, lined up by the atoms' potentials in each slab's middle, and followed to the interface along any field there.", "check_against_measurements": {"summary": "The barriers were compared with published measurements on 249 pairs, whatever face was measured and with a pair's two barriers related by its measured gap, and were 0.45 eV off for electrons and 0.53 for holes (root mean square), with the largest misses on wide gaps. Their differences between two substrates under one metal beat predicting none, though for electrons only narrowly without the gaps of over 5 eV, but those between two metals on one substrate didn't: they were 0.44 eV off against 0.38, though 70% of those measured at 0.2 eV or more had the right sign. The works were compared with those of 62 pairs, mostly from liquid drops on ceramics or glass and then raised by 28% (the median by which the solid metals' calculated surface energies exceed their liquids' measured surface tensions), and were 0.76 J/m² too high on average, most of all on nitrides, SiC and diamond, and their differences were worse than predicting none (1.04 against 0.54 J/m²). The dipole is unchecked. Where two metals' barriers were calculated to differ by 0.65 eV or more, the measured difference was typically a third of that, so a ranking of metals is the calculation's, and may not hold in real contacts. The 25 electron barriers that were calculated at 0.6 eV or less, with 1.5 eV or more for holes, were 0.5 eV too low on average. About a fifth of the library was added after this comparison: most of its magnets, ordered alloys and semimetals, every crystal of over 24 atoms, and those with Pr, Nd or a noble gas. Eleven electron barriers with those metals, seven of them Cr's, were then 0.77 eV off, or 0.43 without Cr on BN, which was 2.2 eV too low. Three more were stopped unfinished.", "properties": {"electron barrier": {"bar": "missed, with an error in a change of substrate of 0.63 eV, against a bar of 0.40 and 1.31 for predicting no change", "least_change_taken_as_resolved": "0.65 eV"}, "hole barrier": {"bar": "missed, with an error in a change of substrate of 0.80 eV, against a bar of 0.40 and 1.71 for predicting no change", "least_change_taken_as_resolved": "0.8 eV"}}, "failed": {"a barrier's change between two metals on one substrate": "an error of 0.44 eV, against a bar of 0.40 and 0.38 for predicting no change", "work of separation": "an error in a change of 1.04 J/m², against a bar of 0.45 and 0.54 for predicting no change"}}, "known_limit": "Against measurements of liquid metals on crystals with a gap, this method's works of separation did worse than predicting no change. They are those of ideal, clean faces, and can be many times the measured ones, above all on diamond, SiC and nitrides. Our DFT code often warns that a k-mesh, which is shifted off Γ, lacks the crystal's symmetry. For 107 bulk crystals with that warning, the HSE06 gaps were within 0.1 eV of VASP's. Its effect on the slabs is untested.", "warnings": ["Nothing tests whether the two crystals would react, or whether this interface could be grown. Other faces, endings or oxygen contents can give very different values."], "substrate": {"formula": "Ga2O3", "space_group": "C2/m", "lattice_lengths_A": [12.235, 3.04, 5.807], "face": "(100)", "cells_in_the_ending": 1, "outer_planes_before_relaxing": "GaO₂, Ga at 1.0 Å, O₂ at 2.1 Å", "hse06_gap_eV": 4.17, "spin_orbit_coupling_included": true, "bare_ionisation_energy_eV": 8.13, "bare_electron_affinity_eV": 3.97}, "film": {"formula": "HfTe3", "space_group": "P2_1/m", "lattice_lengths_A": [5.902, 3.93, 10.174], "face": "(001)", "cells_in_the_ending": 1, "outer_planes_before_relaxing": "Te₂, Hf at 1.7 Å, Te at 2.8 Å", "bare_work_function_eV": 4.78}, "fit": "3 cells of HfTe₃(001) on 4 of Ga₂O₃(100), with [100] along [010], in 70.6 Å² and 208 atoms; the film is strained by +3.0% and −1.5% in the plane and +0.2% along its normal", "values": {"electron_barrier_eV": 1.12, "hole_barrier_eV": 3.04, "work_of_separation_J_per_m2": 0.37, "shortest_distance_across_A": 3.31, "interface_dipole_eV": -0.32}, "standard_errors": {}, "definitions": {"electron_barrier_eV": "The substrate's conduction edge less the Fermi level.", "hole_barrier_eV": "The Fermi level less the substrate's valence edge.", "work_of_separation_J_per_m2": "The energy to part the interface into two relaxed slabs, with the film still strained.", "shortest_distance_across_A": "The shortest distance between an atom of the substrate and one of the film.", "interface_dipole_eV": "How far joining raises the film's levels against the substrate's, from where a common vacuum level puts them."}, "search": ["the learned potential PET-MAD, with D3's dispersion, relaxed 32 placings, and has a work of separation of 0.36 J/m² for this one", "Ga₂O₃ ends, before relaxing and in one cell of its face, in GaO₂, Ga at 1.0 Å, O₂ at 2.1 Å", "HfTe₃ ends, before relaxing and in one cell of its face, in Te₂, Hf at 1.7 Å, Te at 2.8 Å"], "other_endings": [], "bonding": "shortest distance across 3.31 Å (Te–Ga, the film's atom first); contacts within 1.17 times their covalent radii and 0.7 Å of both atoms' shortest: none", "structure": {"cell_A": [[6.079, 0.0, 0.0], [0.0, 11.614, 0.0], [0.0, 0.0, 56.0]], "symbols": "O O Ga Ga O O Ga Ga O O O O Ga Ga O O Ga Ga O O O O Ga Ga O O Ga Ga O O O O Ga Ga O O Ga Ga O O O O Ga Ga O O Ga Ga O O O O Ga Ga O O Ga Ga O O O O Ga Ga O O Ga Ga O O O O Ga Ga O O Ga Ga O O O O Ga Ga O O Ga Ga O O O O Ga Ga O O Ga Ga O O O O Ga Ga O O Ga Ga O O O O Ga Ga O O Ga Ga O O O O Ga Ga O O Ga Ga O O O O Ga Ga O O Ga Ga O O O O Ga Ga O O Ga Ga O O O O Ga Ga O O Ga Ga O O Te Te Hf Te Te Hf Te Te Te Te Hf Te Te Hf Te Te Te Te Hf Te Te Hf Te Te Te Te Hf Te Te Hf Te Te Te Te Hf Te Te Hf Te Te Te Te Hf Te Te Hf Te Te", "substrate_atoms": 160, "positions_from_the_learned_potential_A": [[1.52, 1.22, 7.15], [1.52, 4.52, 7.17], [6.08, 5.78, 7.43], [1.52, 2.87, 8.03], [6.08, 2.85, 9.09], [6.08, 11.61, 9.32], [1.52, 5.77, 10.33], [3.04, 2.96, 11.04], [1.52, 4.15, 11.18], [1.52, 1.57, 11.25], [0.0, 2.75, 13.06], [3.04, 0.14, 13.15], [1.52, 1.35, 13.23], [0.0, 4.34, 14.04], [1.52, 4.3, 15.08], [1.52, 1.48, 15.16], [0.0, 1.44, 16.2], [1.52, 4.43, 17.01], [0.0, 5.64, 17.09], [0.0, 3.03, 17.18], [1.52, 4.21, 19.01], [1.52, 1.6, 19.09], [0.0, 2.81, 19.17], [1.52, 5.8, 19.98], [0.0, 5.76, 21.02], [0.0, 2.94, 21.1], [1.52, 2.9, 22.14], [3.04, 0.08, 22.95], [1.52, 1.29, 23.03], [1.52, 4.49, 23.12], [6.08, 5.66, 24.94], [3.04, 3.08, 25.03], [1.52, 4.28, 25.12], [0.0, 1.47, 25.88], [1.52, 1.44, 26.91], [1.51, 4.38, 27.08], [0.0, 4.37, 28.14], [1.52, 1.46, 28.81], [6.08, 2.73, 29.04], [0.0, 0.2, 29.07], [1.52, 7.03, 7.15], [1.52, 10.33, 7.17], [6.08, 11.58, 7.43], [1.52, 8.67, 8.03], [6.08, 8.66, 9.09], [6.08, 5.8, 9.32], [1.52, 11.58, 10.33], [3.04, 8.76, 11.04], [1.52, 9.96, 11.18], [1.52, 7.38, 11.25], [0.0, 8.56, 13.06], [3.04, 5.95, 13.15], [1.52, 7.16, 13.23], [0.0, 10.15, 14.04], [1.52, 10.11, 15.08], [1.52, 7.29, 15.16], [0.0, 7.25, 16.2], [1.52, 10.24, 17.01], [0.0, 11.45, 17.09], [0.0, 8.84, 17.18], [1.52, 10.01, 19.01], [1.52, 7.41, 19.09], [0.0, 8.62, 19.17], [1.52, 11.61, 19.98], [0.0, 11.56, 21.02], [0.0, 8.75, 21.1], [1.52, 8.71, 22.14], [3.04, 5.89, 22.95], [1.52, 7.1, 23.03], [1.52, 10.3, 23.12], [6.08, 11.48, 24.95], [3.04, 8.9, 25.01], [1.52, 10.1, 25.13], [0.0, 7.28, 25.82], [1.52, 7.25, 26.85], [1.51, 10.2, 27.09], [6.08, 10.19, 28.14], [1.52, 7.27, 28.72], [6.08, 8.53, 29.0], [0.0, 6.02, 29.02], [4.56, 1.22, 7.15], [4.56, 4.52, 7.17], [3.04, 5.78, 7.43], [4.56, 2.87, 8.03], [3.04, 2.85, 9.09], [3.04, 11.61, 9.32], [4.56, 5.77, 10.33], [6.08, 2.96, 11.04], [4.56, 4.15, 11.18], [4.56, 1.57, 11.25], [3.04, 2.75, 13.06], [6.08, 0.14, 13.15], [4.56, 1.35, 13.23], [3.04, 4.34, 14.04], [4.56, 4.3, 15.08], [4.56, 1.48, 15.16], [3.04, 1.44, 16.2], [4.56, 4.43, 17.01], [3.04, 5.64, 17.09], [3.04, 3.03, 17.18], [4.56, 4.21, 19.01], [4.56, 1.6, 19.09], [3.04, 2.81, 19.17], [4.56, 5.8, 19.98], [3.04, 5.76, 21.02], [3.04, 2.94, 21.1], [4.56, 2.9, 22.14], [6.08, 0.08, 22.95], [4.56, 1.29, 23.03], [4.56, 4.49, 23.12], [3.04, 5.66, 24.94], [0.0, 3.08, 25.02], [4.56, 4.28, 25.13], [3.04, 1.47, 25.88], [4.56, 1.44, 26.91], [4.56, 4.39, 27.08], [3.04, 4.37, 28.12], [4.56, 1.46, 28.81], [3.04, 2.74, 29.03], [3.04, 0.2, 29.06], [4.56, 7.03, 7.15], [4.56, 10.33, 7.17], [3.04, 11.58, 7.43], [4.56, 8.67, 8.03], [3.04, 8.66, 9.09], [3.04, 5.8, 9.32], [4.56, 11.58, 10.33], [6.08, 8.76, 11.04], [4.56, 9.96, 11.18], [4.56, 7.38, 11.25], [3.04, 8.56, 13.06], [6.08, 5.95, 13.15], [4.56, 7.16, 13.23], [3.04, 10.15, 14.04], [4.56, 10.11, 15.08], [4.56, 7.29, 15.16], [3.04, 7.25, 16.2], [4.56, 10.24, 17.01], [3.04, 11.45, 17.09], [3.04, 8.84, 17.18], [4.56, 10.01, 19.01], [4.56, 7.41, 19.09], [3.04, 8.62, 19.17], [4.56, 11.61, 19.98], [3.04, 11.56, 21.02], [3.04, 8.75, 21.1], [4.56, 8.71, 22.14], [6.08, 5.89, 22.95], [4.56, 7.1, 23.03], [4.56, 10.3, 23.12], [3.04, 11.48, 24.95], [0.0, 8.9, 25.0], [4.56, 10.1, 25.13], [3.04, 7.28, 25.83], [4.56, 7.25, 26.85], [4.56, 10.2, 27.09], [3.04, 10.19, 28.13], [4.56, 7.27, 28.72], [3.04, 8.52, 28.98], [3.04, 6.02, 29.0], [3.21, 11.22, 48.85], [6.03, 11.21, 48.82], [4.61, 1.54, 47.14], [1.58, 1.54, 46.04], [4.62, 11.22, 44.96], [1.59, 11.21, 43.85], [0.16, 1.57, 42.2], [2.98, 1.51, 42.13], [4.66, 11.26, 38.77], [1.43, 11.18, 38.72], [6.06, 1.54, 37.06], [3.04, 1.54, 35.96], [6.07, 11.21, 34.88], [3.04, 11.22, 33.77], [1.61, 1.54, 32.09], [4.47, 1.53, 32.09], [3.21, 3.48, 48.85], [6.03, 3.47, 48.82], [4.61, 5.41, 47.14], [1.58, 5.41, 46.04], [4.62, 3.48, 44.96], [1.59, 3.47, 43.85], [0.16, 5.44, 42.2], [2.98, 5.38, 42.13], [4.66, 3.52, 38.77], [1.43, 3.44, 38.72], [6.06, 5.41, 37.06], [3.04, 5.41, 35.96], [6.07, 3.47, 34.88], [3.04, 3.47, 33.77], [1.65, 5.41, 32.09], [4.42, 5.4, 32.09], [3.21, 7.35, 48.85], [6.03, 7.34, 48.82], [4.61, 9.28, 47.14], [1.58, 9.28, 46.04], [4.62, 7.35, 44.96], [1.59, 7.34, 43.85], [0.16, 9.31, 42.2], [2.98, 9.25, 42.13], [4.66, 7.39, 38.77], [1.43, 7.31, 38.72], [6.06, 9.28, 37.06], [3.04, 9.29, 35.96], [6.07, 7.34, 34.87], [3.04, 7.35, 33.78], [1.65, 9.3, 32.08], [4.43, 9.29, 32.08]], "relaxed_positions_A": [[1.52, 1.22, 7.15], [1.52, 4.52, 7.17], [6.08, 5.78, 7.43], [1.52, 2.87, 8.03], [6.08, 2.85, 9.09], [6.08, 11.61, 9.32], [1.52, 5.77, 10.33], [3.04, 2.96, 11.04], [1.52, 4.15, 11.18], [1.52, 1.57, 11.25], [0.0, 2.75, 13.06], [3.04, 0.14, 13.15], [1.52, 1.35, 13.23], [0.0, 4.34, 14.04], [1.52, 4.3, 15.08], [1.52, 1.48, 15.16], [0.0, 1.44, 16.2], [1.52, 4.43, 17.01], [0.0, 5.64, 17.09], [0.0, 3.03, 17.18], [1.52, 4.21, 19.01], [1.52, 1.6, 19.09], [0.0, 2.81, 19.17], [1.52, 5.8, 19.98], [0.0, 5.76, 21.02], [0.0, 2.94, 21.1], [1.52, 2.9, 22.14], [3.04, 0.08, 22.95], [1.52, 1.29, 23.03], [1.52, 4.49, 23.12], [6.08, 5.66, 24.93], [3.04, 3.08, 25.02], [1.52, 4.27, 25.13], [0.0, 1.47, 25.88], [1.52, 1.44, 26.9], [1.52, 4.38, 27.07], [0.0, 4.36, 28.13], [1.52, 1.46, 28.8], [6.08, 2.73, 29.02], [0.0, 0.2, 29.04], [1.52, 7.03, 7.15], [1.52, 10.33, 7.17], [6.08, 11.58, 7.43], [1.52, 8.67, 8.03], [6.08, 8.66, 9.09], [6.08, 5.8, 9.32], [1.52, 11.58, 10.33], [3.04, 8.76, 11.04], [1.52, 9.96, 11.18], [1.52, 7.38, 11.25], [0.0, 8.56, 13.06], [3.04, 5.95, 13.15], [1.52, 7.16, 13.23], [0.0, 10.15, 14.04], [1.52, 10.11, 15.08], [1.52, 7.29, 15.16], [0.0, 7.25, 16.2], [1.52, 10.24, 17.01], [0.0, 11.45, 17.09], [0.0, 8.84, 17.18], [1.52, 10.01, 19.01], [1.52, 7.41, 19.09], [0.0, 8.62, 19.17], [1.52, 11.61, 19.98], [0.0, 11.56, 21.02], [0.0, 8.75, 21.1], [1.52, 8.71, 22.14], [3.04, 5.89, 22.95], [1.52, 7.1, 23.03], [1.52, 10.3, 23.12], [6.08, 11.48, 24.94], [3.04, 8.9, 25.01], [1.52, 10.09, 25.13], [0.0, 7.28, 25.83], [1.52, 7.25, 26.84], [1.52, 10.19, 27.08], [6.08, 10.18, 28.14], [1.52, 7.27, 28.73], [6.08, 8.52, 28.98], [0.0, 6.02, 29.0], [4.56, 1.22, 7.15], [4.56, 4.52, 7.17], [3.04, 5.78, 7.43], [4.56, 2.87, 8.03], [3.04, 2.85, 9.09], [3.04, 11.61, 9.32], [4.56, 5.77, 10.33], [6.08, 2.96, 11.04], [4.56, 4.15, 11.18], [4.56, 1.57, 11.25], [3.04, 2.75, 13.06], [6.08, 0.14, 13.15], [4.56, 1.35, 13.23], [3.04, 4.34, 14.04], [4.56, 4.3, 15.08], [4.56, 1.48, 15.16], [3.04, 1.44, 16.2], [4.56, 4.43, 17.01], [3.04, 5.64, 17.09], [3.04, 3.03, 17.18], [4.56, 4.21, 19.01], [4.56, 1.6, 19.09], [3.04, 2.81, 19.17], [4.56, 5.8, 19.98], [3.04, 5.76, 21.02], [3.04, 2.94, 21.1], [4.56, 2.9, 22.14], [6.08, 0.08, 22.95], [4.56, 1.29, 23.03], [4.56, 4.49, 23.12], [3.04, 5.66, 24.94], [0.0, 3.08, 25.02], [4.56, 4.27, 25.13], [3.04, 1.47, 25.88], [4.56, 1.44, 26.9], [4.56, 4.38, 27.07], [3.04, 4.36, 28.12], [4.56, 1.46, 28.8], [3.04, 2.73, 29.0], [3.04, 0.2, 29.03], [4.56, 7.03, 7.15], [4.56, 10.33, 7.17], [3.04, 11.58, 7.43], [4.56, 8.67, 8.03], [3.04, 8.66, 9.09], [3.04, 5.8, 9.32], [4.56, 11.58, 10.33], [6.08, 8.76, 11.04], [4.56, 9.96, 11.18], [4.56, 7.38, 11.25], [3.04, 8.56, 13.06], [6.08, 5.95, 13.15], [4.56, 7.16, 13.23], [3.04, 10.15, 14.04], [4.56, 10.11, 15.08], [4.56, 7.29, 15.16], [3.04, 7.25, 16.2], [4.56, 10.24, 17.01], [3.04, 11.45, 17.09], [3.04, 8.84, 17.18], [4.56, 10.01, 19.01], [4.56, 7.41, 19.09], [3.04, 8.62, 19.17], [4.56, 11.61, 19.98], [3.04, 11.56, 21.02], [3.04, 8.75, 21.1], [4.56, 8.71, 22.14], [6.08, 5.89, 22.95], [4.56, 7.1, 23.03], [4.56, 10.3, 23.12], [3.04, 11.48, 24.95], [0.0, 8.9, 25.0], [4.56, 10.09, 25.13], [3.04, 7.28, 25.83], [4.56, 7.25, 26.84], [4.56, 10.19, 27.08], [3.04, 10.18, 28.12], [4.56, 7.27, 28.73], [3.04, 8.52, 28.97], [3.04, 6.02, 28.98], [3.22, 11.22, 48.87], [6.04, 11.21, 48.85], [4.62, 1.54, 47.16], [1.59, 1.54, 46.06], [4.62, 11.22, 44.98], [1.6, 11.21, 43.87], [0.16, 1.57, 42.22], [2.99, 1.51, 42.15], [4.67, 11.26, 38.79], [1.43, 11.18, 38.74], [6.07, 1.54, 37.09], [3.04, 1.54, 35.98], [6.07, 11.21, 34.91], [3.04, 11.2, 33.83], [1.65, 1.53, 32.12], [4.43, 1.54, 32.11], [3.22, 3.48, 48.87], [6.04, 3.47, 48.85], [4.62, 5.41, 47.16], [1.59, 5.41, 46.06], [4.62, 3.48, 44.98], [1.6, 3.47, 43.87], [0.16, 5.44, 42.22], [2.99, 5.38, 42.15], [4.67, 3.52, 38.79], [1.43, 3.44, 38.74], [6.07, 5.41, 37.09], [3.04, 5.42, 35.99], [6.07, 3.48, 34.91], [3.04, 3.48, 33.83], [1.66, 5.4, 32.11], [4.42, 5.4, 32.1], [3.22, 7.35, 48.87], [6.04, 7.34, 48.85], [4.62, 9.28, 47.16], [1.59, 9.28, 46.06], [4.62, 7.35, 44.98], [1.6, 7.34, 43.87], [0.16, 9.31, 42.22], [2.99, 9.25, 42.15], [4.67, 7.39, 38.79], [1.43, 7.31, 38.74], [6.07, 9.28, 37.09], [3.04, 9.28, 35.99], [6.07, 7.35, 34.9], [3.04, 7.35, 33.81], [1.66, 9.29, 32.1], [4.42, 9.3, 32.1]], "largest_force_eV_per_A": 0.055}, "run_times": ["structure search with the learned potential PET-MAD and D3 (208 atoms): 465 s on 16 vCPUs (Intel Xeon).", "r²SCAN+rVV10 potentials and edges of a bulk crystal in our DFT code (10 atoms): 6 s on 16 vCPUs (AMD EPYC).", "HSE06 band edges of a bulk crystal in our DFT code (10 atoms): 10 s on 16 vCPUs (AMD EPYC).", "r²SCAN+rVV10 relaxation of a slab in our DFT code, 3 runs (48 to 208 atoms): 116 to 976 s each on 16 vCPUs (AMD EPYC).", "r²SCAN+rVV10 single point of a slab in our DFT code (208 atoms): 412 s on 60 vCPUs (AMD EPYC).", "r²SCAN+rVV10 single point of a slab in our DFT code, 2 runs (48 to 160 atoms): 103 to 186 s each on 16 vCPUs (AMD EPYC, Intel Xeon)."]}